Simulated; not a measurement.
{"formula": "Ca7H12I2", "space_group": "P-6", "property": "Bader charges", "method": {"name": "r²SCAN, with Bader's analysis of the density", "program": "our DFT code", "known_error": "In our tests on over 100 crystals, our DFT code's and VASP's mean charges of an element differed by 0.01 e in the median, and by about 0.3 e at most, in perchlorates, where our DFT code's match a calculation with all the electrons."}, "notes": ["A Bader charge is not an oxidation state: in a salt it's usually smaller, and in an alloy it also counts how the atoms share the space.", "Our own script averages the atoms' charges, and gives any maximum of the density on a bond between two like atoms of a non-metal or metalloid to those atoms.", "The values leave out spin–orbit coupling.", "The remaining notes are on the crystal's structure and ground state.", "The gap in r²SCAN is typically 20 to 30% too narrow, by our tests."], "values": {"mean_charges_e": {"Ca": 1.5, "H": -0.74, "I": -0.78}, "mean_basin_volumes_Å3": {"Ca": 13.6, "H": 11.6, "I": 36.5}}, "structure": {"cell": {"a": 9.623, "c": 3.83}, "sites": [["Ca", "1a", 0, 0, 0], ["Ca", "3j", 0.3982, 0.0837, 0], ["Ca", "3k", 0.0947, 0.7171, 0.5], ["H", "3j", 0.1206, 0.2682, 0], ["H", "3j", 0.4178, 0.3598, 0], ["H", "3k", 0.0481, 0.4347, 0.5], ["H", "3k", 0.2079, 0.1056, 0.5], ["I", "1c", "1/3", "2/3", 0], ["I", "1f", "2/3", "1/3", 0.5]], "relaxed_in": "r²SCAN", "starting_structure": "a guess, made by putting other elements into another crystal's structure, and relaxing or resizing it with learned potentials"}, "ground_state": {"method": "r²SCAN", "program": "our DFT code", "energy_above_hull_meV_per_atom": 47, "magnetic_order": "none"}, "run_times": {"this_property": ["Our DFT code, r²SCAN single point with Bader charges (21 atoms, 160 k-points): 33 s on 4 vCPUs (Intel Xeon)."]}}